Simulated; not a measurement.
{"formula": "Ra2HgF8", "space_group": "Immm", "property": "orbital make-up of the electronic states", "method": {"name": "r²SCAN, with Löwdin's projections of the states", "program": "our DFT code", "known_error": "In our tests on 61 crystals, our DFT code and VASP agreed within 0.05 eV on a centre and 1 point on a share nine times in ten, but another choice of orbitals often changes a share by 10 to 60% of itself, and typically moves a centre by 0.1 eV, or by 0.3 for an early metal's d and 0.7 for a metal's p."}, "notes": ["Our DFT code projects the states on free atoms' orbitals, made orthogonal by Löwdin's method, and our own script averages over energy, so counts and shares are approximate.", "A shell's centre is the mean energy of the middle 80% of its filled states, over all its element's atoms, and its marks are the means around their 10% and 90% points. Its count includes its share of the bonds, so a formally empty shell has one too.", "What a shell has below the lowest energy that is counted, as in the 2s bands of N, O and F, is left out, so its count can be short.", "Energies are from the Fermi level, and states are counted down to −12 eV, or −17 for Hg 5d. A shell may have gaps between its marks, so its centre is a mean and needn't be a level. Weight in a distant band can pull a mark far out, and the centre too.", "Densities of states are of both spins, and are converged to about 5%, except beside narrow peaks and in dips. Those at the Fermi level are averaged over about 0.1 eV, so beside a steep edge they take in its tail.", "The rest of the states lies in shells that aren't named, such as most elements' outer s, or in no orbital, as between the atoms. Most metals' empty p shells aren't projected on, so their neighbours' counts and shares take in part of that weight.", "The empty d shell of Ra is projected on for the shares, and not for the counts.", "The d shell of Ra is wide enough to take in part of the neighbours' states, so its weight at the Fermi level can be too high.", "These states are calculated without spin–orbit coupling, which would split Hg 5d.", "The remaining notes are on the crystal's structure and ground state.", "Nearly all the compounds of Ra from which the hull is built are copies of like elements' compounds, so a missing competing phase is likelier than usual.", "Without a U, r²SCAN can turn an insulating oxide or halide with moments into a metal.", "r²SCAN can give a metal moments that are too large, or that the real one lacks, and can choose the wrong order."], "caution": "The crystal's structure or ground state is in some doubt; see the notes after the results.", "structure": {"cell": {"a": 4.784, "b": 5.442, "c": 13.838}, "sites": [["Ra", "4i", 0, 0, 0.3324], ["Hg", "2a", 0, 0, 0], ["F", "4h", 0, 0.2639, 0.5], ["F", "4j", 0.5, 0, 0.2282], ["F", "8l", 0, 0.2415, 0.1087]], "relaxed_in": "r²SCAN", "starting_structure": "a guess, made by putting other elements into another crystal's structure, with its cell estimated from like compounds, by learned potentials and a fit to DFT's volumes"}, "values": {"filled_shells": {"Hg 5d": {"electrons_per_atom": 9.3, "centre_eV": -6.05, "lower_mark_eV": -7.6, "upper_mark_eV": -2.7}, "F 2p": {"electrons_per_atom": 5.7, "centre_eV": -2.09, "lower_mark_eV": -5.1, "upper_mark_eV": -0.8}}, "states_at_the_fermi_level_per_eV_per_atom": 0.58, "mean_states_per_eV_per_atom_in_ranges_from_the_fermi_level": {"−1.5 to 0 eV": 1.28, "−0.3 to 0 eV": 0.2, "0 to 0.3 eV": 0.3, "0 to 1.5 eV": 0.12}, "shares_at_the_fermi_level_percent": {"F 2p": 76, "Hg 5d": 21, "the rest": 2}, "states_at_the_fermi_level_per_eV_per_atom_of_its_element": {"Ra 6d": 0.013, "Hg 5d": 1.38, "F 2p": 0.61}}, "ground_state": {"method": "r²SCAN", "program": "our DFT code", "energy_above_hull_meV_per_atom": 15, "magnetic_order": "ferromagnetic", "kind_of_order_is_decided_in_this_method": false}, "notes_on_the_results": {"notes": ["Within 1.5 eV of the Fermi level the density of states, per eV and atom and averaged over about 0.1 eV, is highest (2.82) at −0.95 eV. It stays above half of that from −1.48 to −0.73 eV. Within 1.5 eV of the Fermi level it is lowest (0.000) at the upper end of that range.", "The remaining notes are on the crystal's structure and ground state.", "The magnetic order is undecided, since the lowest states are too close to rank with confidence."]}, "run_times": {"this_property": ["Our DFT code, r²SCAN single point with density of states, 2 runs (11 atoms, 8×8×8 k-mesh, 15×15×15 k-mesh for the density of states, spin-polarised): 91 to 97 s each on 16 vCPUs (Intel Xeon).", "Of these, the runs added for the analysis of the shells (methods run: r²SCAN) used 24 vCPU-minutes.", "Of these, the runs added for the analysis of the Fermi level (methods run: r²SCAN) used 26 vCPU-minutes.", "A calculation may also rest on runs that weren't added for it."]}}